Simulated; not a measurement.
{"material": "Pm-3m PbTiO₃(100) on P-3m1 ZrSe₂(0001)", "family": "junctions of semiconductors and insulators", "design": {"substrate": "ZrSe2", "film": "PbTiO3 Pm-3m", "fit": 1}, "method": "One abrupt interface between two stoichiometric slabs in vacuum, at 0 K, with the film strained to the substrate. Indices are on the axes of each space group's standard setting. Each crystal was relaxed beforehand in r²SCAN+rVV10 in VASP. The learned potential PET-MAD ranked its faces and endings, and with D3 chose the arrangement, and but for magnetic metals and some other magnets set the film's thinning and inner displacements and each slab's far face, which DFT holds as they are. r²SCAN+rVV10 in our DFT code (PAW, 480 eV, dipole correction) relaxed up to 6 Å on each side of the interface, and the same atoms of each slab alone, for up to three pairs of endings. The values are those of the pair with the highest work of separation less the cost of its two cuts, which is the potential's less what the bare slabs gain in DFT. Band edges are those of the unstrained bulk crystals in HSE06, plus any spin–orbit shift from r²SCAN in VASP, lined up by the atoms' potentials in each slab's middle, and followed to the interface along any field there.", "check_against_measurements": {"summary": "The valence offsets were compared with published measurements on 103 pairs, whatever face was measured, and the conduction offsets on 40, many of them derived from measured gaps. They were 0.91 and 0.93 eV off (root mean square). Half of the valence offsets were within 0.38 eV, but 19 missed by over 1 eV, and the worst by 3.9 eV. Sorted afterwards, those with a face that is said to be made neutral by a partly filled plane, or with a warning of a field, did no better than predicting no change, and those with a gap of over 6 eV were about 1.2 eV off. The work and the dipole are unchecked. About a fifth of the library was added after this comparison: most of its magnets, ordered alloys and semimetals, every crystal of over 24 atoms, and those with Pr, Nd or a noble gas.", "properties": {"valence offset": {"bar": "missed, with a mean error in a change of 0.92 eV, against a bar of 0.35 and 1.76 for predicting no change", "least_change_taken_as_resolved": "0.95 eV"}, "conduction offset": {"bar": "missed, with a mean error in a change of 0.70 eV, against a bar of 0.35 and 1.42 for predicting no change", "least_change_taken_as_resolved": "0.95 eV"}}}, "warnings": ["Nothing tests how far the two crystals would react in time, or whether this interface could be grown. Other faces, endings or oxygen contents can give very different values."], "substrate": {"formula": "ZrSe2", "space_group": "P-3m1", "lattice_lengths_A": [3.796, 3.796, 6.192], "face": "(0001)", "cells_in_the_ending": 1, "outer_planes_before_relaxing": "Se, Zr at 1.6 Å", "on_the_relaxed_bare_face": "each element's outermost atom lies at a depth of 0.0 Å for Se and 1.6 Å for Zr", "hse06_gap_eV": 0.85, "r2scan_rvv10_gap_without_spin_orbit_coupling_eV": 0.6, "spin_orbit_coupling_included": true, "bare_ionisation_energy_eV": 5.94, "bare_electron_affinity_eV": 5.1}, "film": {"formula": "PbTiO3", "space_group": "Pm-3m", "lattice_lengths_A": [3.93, 3.93, 3.93], "face": "(100)", "cells_in_the_ending": 1, "outer_planes_before_relaxing": "TiO₂, PbO at 2.0 Å", "on_the_relaxed_bare_face": "each element's outermost atom lies at a depth of 0.0 Å for O, 0.2 Å for Ti and 1.8 Å for Pb", "note": "The lattice lengths are the unstrained crystal's, and the bare levels the strained film's.", "hse06_gap_eV": 2.71, "r2scan_rvv10_gap_without_spin_orbit_coupling_eV": 1.91, "spin_orbit_coupling_included": true, "bare_ionisation_energy_eV": 6.48, "bare_electron_affinity_eV": 3.77}, "fit": "5 cells of PbTiO₃(100) on 6 of ZrSe₂(0001), with [010] along [11-20], in 74.9 Å² and 197 atoms; the film is strained by +0.4% and −3.4% in the plane and +1.5% along its normal", "values": {"valence_offset_eV": -0.45, "conduction_offset_eV": 1.41, "work_of_separation_J_per_m2": 0.37, "shortest_distance_across_A": 3.02, "interface_dipole_eV": 0.09, "alignment": "straddling (type I), with the lower conduction edge in ZrSe₂ and the higher valence edge in ZrSe₂"}, "standard_errors": {}, "definitions": {"valence_offset_eV": "The film's valence edge less the substrate's.", "conduction_offset_eV": "The film's conduction edge less the substrate's.", "work_of_separation_J_per_m2": "The energy to part the interface into two relaxed slabs, with the film still strained.", "shortest_distance_across_A": "The shortest distance between an atom of the substrate and one of the film.", "interface_dipole_eV": "How far joining raises the film's levels against the substrate's, from where a common vacuum level puts them."}, "search": ["the learned potential PET-MAD, with D3's dispersion, relaxed 32 placings of 2 pairs of endings, and has a work of separation of 0.47 J/m² for this one", "ZrSe₂ ends, before relaxing and in one cell of its face, in Se, Zr at 1.6 Å", "PbTiO₃ ends, before relaxing and in one cell of its face, in TiO₂, PbO at 2.0 Å"], "other_endings": ["in the same DFT with PbTiO₃ ending in PbO, TiO₂ at 2.0 Å, which ranks 0.03 J/m² behind: valence offset +0.32 eV, conduction offset +2.18 eV, dipole −0.53 eV and work of separation 0.34 J/m², with a bare ionisation energy of 5.09 eV for PbTiO₃ and O–Se nearest across (its joined cell's furthest atom, of Pb, moved 0.42 Å; less sure, for a field in a slab)"], "bonding": "shortest distance across 3.02 Å (O–Se, the film's atom first); contacts within 1.17 times their covalent radii and 0.7 Å of both atoms' shortest: Ti–Se 2.7 per nm² at 3.07–3.10 Å", "structure": {"cell_A": [[3.796, 0.0, 0.0], [0.0, 19.724, 0.0], [0.0, 0.0, 56.0]], "symbols": "Se Zr Se Se Zr Se Se Zr Se Se Zr Se Se Zr Se Se Zr Se Se Zr Se Se Zr Se Se Zr Se Se Zr Se Se Zr Se Se Zr Se Se Zr Se Se Zr Se Se Zr Se Se Zr Se Se Zr Se Se Zr Se Se Zr Se Se Zr Se Se Zr Se Se Zr Se Se Zr Se Se Zr Se Pb O Ti O O Pb O Ti O O Pb O Ti O O Pb O Ti O O Pb O Ti O O Pb O Ti O O Pb O Ti O O Pb O Ti O O Pb O Ti O O Pb O Ti O O Pb O Ti O O Pb O Ti O O Pb O Ti O O Pb O Ti O O Pb O Ti O O Pb O Ti O O Pb O Ti O O Pb O Ti O O Pb O Ti O O Pb O Ti O O Pb O Ti O O Pb O Ti O O Pb O Ti O O Pb O Ti O O Pb O Ti O O", "substrate_atoms": 72, "positions_from_the_learned_potential_A": [[1.9, 1.1, 6.79], [3.79, 19.72, 8.35], [3.79, 2.19, 9.91], [1.9, 1.1, 12.93], [0.0, 0.0, 14.49], [3.8, 2.19, 16.06], [1.9, 1.1, 19.12], [0.0, 0.0, 20.69], [3.8, 2.19, 22.25], [1.89, 1.15, 25.28], [3.79, 19.7, 26.78], [3.79, 2.14, 28.44], [0.0, 4.38, 6.79], [1.89, 3.28, 8.35], [1.9, 5.48, 9.91], [3.8, 4.38, 12.93], [1.9, 3.29, 14.49], [1.9, 5.48, 16.06], [3.8, 4.38, 19.12], [1.9, 3.29, 20.69], [1.9, 5.48, 22.25], [3.79, 4.4, 25.36], [1.89, 3.29, 26.89], [1.9, 5.5, 28.44], [1.9, 7.67, 6.79], [3.79, 6.57, 8.35], [3.79, 8.77, 9.91], [1.9, 7.67, 12.93], [-0.0, 6.57, 14.49], [3.8, 8.77, 16.06], [1.9, 7.67, 19.12], [-0.0, 6.57, 20.69], [3.8, 8.77, 22.25], [1.9, 7.68, 25.32], [0.0, 6.6, 26.89], [3.79, 8.85, 28.44], [0.0, 10.96, 6.79], [1.89, 9.85, 8.35], [1.9, 12.05, 9.91], [-0.0, 10.96, 12.93], [1.9, 9.86, 14.49], [1.9, 12.05, 16.06], [-0.0, 10.96, 19.12], [1.9, 9.86, 20.69], [1.9, 12.05, 22.25], [3.79, 10.95, 25.24], [1.89, 9.92, 26.82], [1.89, 12.1, 28.34], [1.9, 14.24, 6.79], [3.79, 13.14, 8.35], [3.79, 15.34, 9.91], [1.9, 14.25, 12.93], [-0.0, 13.15, 14.49], [-0.0, 15.34, 16.06], [1.9, 14.25, 19.12], [-0.0, 13.15, 20.69], [-0.0, 15.34, 22.25], [1.89, 14.26, 25.21], [3.79, 13.17, 26.76], [3.79, 15.36, 28.34], [0.0, 17.53, 6.79], [1.89, 16.43, 8.35], [1.9, 18.63, 9.91], [3.8, 17.53, 12.93], [1.9, 16.44, 14.49], [1.9, 18.63, 16.06], [3.8, 17.53, 19.12], [1.9, 16.44, 20.69], [1.9, 18.63, 22.25], [3.79, 17.54, 25.22], [1.89, 16.44, 26.78], [1.89, 18.63, 28.34], [1.83, 15.75, 49.21], [3.73, 13.23, 49.2], [3.73, 13.48, 47.3], [1.83, 13.18, 47.29], [3.72, 15.27, 47.27], [1.83, 15.52, 45.23], [3.73, 13.28, 45.26], [3.73, 13.36, 43.27], [1.83, 13.36, 43.27], [3.73, 15.34, 43.27], [1.83, 15.34, 41.28], [3.73, 13.36, 41.28], [3.73, 13.36, 39.28], [1.83, 13.36, 39.28], [3.73, 15.34, 39.28], [1.83, 15.34, 37.29], [3.73, 13.36, 37.29], [3.73, 13.45, 35.34], [1.83, 13.24, 35.31], [3.73, 15.27, 35.34], [1.83, 15.48, 33.13], [3.73, 13.22, 33.32], [3.72, 13.43, 31.48], [1.83, 13.28, 31.3], [3.73, 15.25, 31.5], [1.83, 11.8, 49.21], [3.73, 9.28, 49.2], [3.73, 9.54, 47.3], [1.83, 9.24, 47.29], [3.72, 11.33, 47.27], [1.83, 11.58, 45.23], [3.73, 9.33, 45.26], [3.73, 9.42, 43.27], [1.83, 9.42, 43.27], [3.73, 11.39, 43.27], [1.83, 11.39, 41.28], [3.73, 9.42, 41.28], [3.73, 9.42, 39.28], [1.83, 9.42, 39.28], [3.73, 11.39, 39.28], [1.83, 11.39, 37.29], [3.73, 9.42, 37.29], [3.73, 9.49, 35.31], [1.83, 9.33, 35.31], [3.73, 11.32, 35.35], [1.82, 11.49, 33.24], [3.73, 9.39, 33.27], [3.73, 9.53, 31.36], [1.84, 9.31, 31.27], [3.73, 11.32, 31.29], [1.83, 7.86, 49.21], [3.73, 5.34, 49.2], [3.73, 5.59, 47.3], [1.83, 5.3, 47.29], [3.72, 7.38, 47.27], [1.83, 7.63, 45.23], [3.73, 5.39, 45.26], [3.73, 5.47, 43.27], [1.83, 5.47, 43.27], [3.73, 7.45, 43.27], [1.83, 7.45, 41.28], [3.73, 5.47, 41.28], [3.73, 5.47, 39.28], [1.83, 5.47, 39.28], [3.73, 7.45, 39.28], [1.83, 7.45, 37.29], [3.73, 5.47, 37.29], [3.73, 5.57, 35.34], [1.83, 5.36, 35.35], [3.73, 7.4, 35.36], [1.83, 7.62, 33.11], [3.73, 5.4, 33.37], [3.73, 5.55, 31.51], [1.83, 5.36, 31.44], [3.73, 7.35, 31.4], [1.83, 3.91, 49.21], [3.73, 1.39, 49.2], [3.73, 1.65, 47.3], [1.83, 1.35, 47.29], [3.72, 3.44, 47.27], [1.83, 3.69, 45.23], [3.73, 1.44, 45.26], [3.73, 1.53, 43.27], [1.83, 1.53, 43.27], [3.73, 3.5, 43.27], [1.83, 3.5, 41.28], [3.73, 1.53, 41.28], [3.73, 1.53, 39.28], [1.83, 1.53, 39.28], [3.73, 3.5, 39.28], [1.83, 3.5, 37.29], [3.73, 1.53, 37.29], [3.73, 1.6, 35.33], [1.83, 1.42, 35.3], [3.73, 3.43, 35.35], [1.84, 3.63, 33.25], [3.73, 1.45, 33.28], [3.74, 1.66, 31.38], [1.83, 1.44, 31.26], [3.73, 3.46, 31.41], [1.83, 19.69, 49.21], [3.73, 17.17, 49.2], [3.73, 17.43, 47.3], [1.83, 17.13, 47.29], [3.72, 19.22, 47.27], [1.83, 19.47, 45.23], [3.73, 17.22, 45.26], [3.73, 17.31, 43.27], [1.83, 17.31, 43.27], [3.73, 19.28, 43.27], [1.83, 19.28, 41.28], [3.73, 17.31, 41.28], [3.73, 17.31, 39.28], [1.83, 17.31, 39.28], [3.73, 19.28, 39.28], [1.83, 19.28, 37.29], [3.73, 17.31, 37.29], [3.73, 17.4, 35.32], [1.83, 17.21, 35.33], [3.73, 19.23, 35.35], [1.84, 19.47, 33.15], [3.73, 17.3, 33.3], [3.73, 17.42, 31.44], [1.83, 17.17, 31.26], [3.73, 19.21, 31.32]], "relaxed_positions_A": [[1.9, 1.1, 6.79], [3.79, 19.72, 8.35], [3.79, 2.19, 9.91], [1.9, 1.1, 12.93], [0.0, 0.0, 14.49], [3.8, 2.19, 16.06], [1.9, 1.1, 19.12], [0.0, 0.0, 20.69], [3.8, 2.19, 22.25], [1.89, 1.12, 25.27], [3.79, 19.7, 26.81], [3.79, 2.16, 28.42], [0.0, 4.38, 6.79], [1.89, 3.28, 8.35], [1.9, 5.48, 9.91], [3.8, 4.38, 12.93], [1.9, 3.29, 14.49], [1.9, 5.48, 16.06], [3.8, 4.38, 19.12], [1.9, 3.29, 20.69], [1.9, 5.48, 22.25], [3.79, 4.38, 25.31], [1.89, 3.28, 26.86], [1.89, 5.49, 28.4], [1.9, 7.67, 6.79], [3.79, 6.57, 8.35], [3.79, 8.77, 9.91], [1.9, 7.67, 12.93], [0.0, 6.57, 14.49], [3.8, 8.77, 16.06], [1.9, 7.67, 19.12], [0.0, 6.57, 20.69], [3.8, 8.77, 22.25], [1.89, 7.68, 25.29], [-0.01, 6.59, 26.86], [3.79, 8.8, 28.42], [0.0, 10.96, 6.79], [1.89, 9.85, 8.35], [1.9, 12.05, 9.91], [0.0, 10.96, 12.93], [1.9, 9.86, 14.49], [1.9, 12.05, 16.06], [0.0, 10.96, 19.12], [1.9, 9.86, 20.69], [1.9, 12.05, 22.25], [3.79, 10.96, 25.26], [1.89, 9.9, 26.84], [1.89, 12.06, 28.39], [1.9, 14.24, 6.79], [3.79, 13.14, 8.35], [3.79, 15.34, 9.91], [1.9, 14.25, 12.93], [0.0, 13.15, 14.49], [0.0, 15.34, 16.06], [1.9, 14.25, 19.12], [0.0, 13.15, 20.69], [0.0, 15.34, 22.25], [1.89, 14.25, 25.26], [3.79, 13.16, 26.83], [3.79, 15.35, 28.39], [0.0, 17.53, 6.79], [1.89, 16.43, 8.35], [1.9, 18.63, 9.91], [3.8, 17.53, 12.93], [1.9, 16.44, 14.49], [1.9, 18.63, 16.06], [3.8, 17.53, 19.12], [1.9, 16.44, 20.69], [1.9, 18.63, 22.25], [3.79, 17.52, 25.25], [1.89, 16.44, 26.82], [1.89, 18.64, 28.37], [1.84, 15.75, 49.26], [3.73, 13.23, 49.24], [3.73, 13.49, 47.34], [1.83, 13.19, 47.33], [3.73, 15.28, 47.32], [1.84, 15.53, 45.28], [3.73, 13.28, 45.3], [3.73, 13.37, 43.32], [1.83, 13.37, 43.32], [3.73, 15.34, 43.32], [1.83, 15.34, 41.32], [3.73, 13.37, 41.32], [3.73, 13.37, 39.33], [1.83, 13.37, 39.33], [3.73, 15.34, 39.33], [1.83, 15.34, 37.33], [3.73, 13.37, 37.33], [3.73, 13.45, 35.4], [1.83, 13.25, 35.34], [3.73, 15.28, 35.37], [1.83, 15.43, 33.14], [3.73, 13.22, 33.35], [3.73, 13.4, 31.52], [1.83, 13.31, 31.3], [3.73, 15.25, 31.52], [1.84, 11.81, 49.26], [3.73, 9.29, 49.24], [3.73, 9.54, 47.34], [1.83, 9.25, 47.33], [3.73, 11.34, 47.32], [1.84, 11.58, 45.28], [3.73, 9.34, 45.3], [3.73, 9.43, 43.32], [1.83, 9.43, 43.32], [3.73, 11.4, 43.32], [1.83, 11.4, 41.32], [3.73, 9.43, 41.32], [3.73, 9.43, 39.33], [1.83, 9.43, 39.33], [3.73, 11.4, 39.33], [1.83, 11.4, 37.33], [3.73, 9.43, 37.33], [3.73, 9.47, 35.38], [1.83, 9.36, 35.33], [3.73, 11.33, 35.37], [1.84, 11.47, 33.36], [3.73, 9.43, 33.3], [3.73, 9.55, 31.43], [1.84, 9.3, 31.27], [3.73, 11.34, 31.29], [1.84, 7.86, 49.26], [3.73, 5.34, 49.24], [3.73, 5.6, 47.34], [1.83, 5.3, 47.33], [3.73, 7.39, 47.32], [1.84, 7.64, 45.28], [3.73, 5.39, 45.3], [3.73, 5.48, 43.32], [1.83, 5.48, 43.32], [3.73, 7.45, 43.32], [1.83, 7.45, 41.32], [3.73, 5.48, 41.32], [3.73, 5.48, 39.33], [1.83, 5.48, 39.33], [3.73, 7.45, 39.33], [1.83, 7.45, 37.33], [3.73, 5.48, 37.33], [3.73, 5.57, 35.39], [1.83, 5.37, 35.37], [3.73, 7.41, 35.39], [1.83, 7.58, 33.1], [3.73, 5.39, 33.39], [3.73, 5.52, 31.55], [1.83, 5.38, 31.42], [3.73, 7.35, 31.44], [1.84, 3.92, 49.26], [3.73, 1.4, 49.24], [3.73, 1.66, 47.34], [1.83, 1.36, 47.33], [3.73, 3.45, 47.32], [1.84, 3.69, 45.28], [3.73, 1.45, 45.3], [3.73, 1.54, 43.32], [1.83, 1.54, 43.32], [3.73, 3.51, 43.32], [1.83, 3.51, 41.32], [3.73, 1.54, 41.32], [3.73, 1.54, 39.33], [1.83, 1.54, 39.33], [3.73, 3.51, 39.33], [1.83, 3.51, 37.33], [3.73, 1.54, 37.33], [3.73, 1.59, 35.39], [1.83, 1.45, 35.32], [3.73, 3.44, 35.37], [1.83, 3.6, 33.31], [3.73, 1.48, 33.31], [3.73, 1.65, 31.44], [1.84, 1.43, 31.26], [3.73, 3.46, 31.4], [1.84, 19.7, 49.26], [3.73, 17.18, 49.24], [3.73, 17.43, 47.34], [1.83, 17.14, 47.33], [3.73, 19.22, 47.32], [1.84, 19.47, 45.28], [3.73, 17.23, 45.3], [3.73, 17.31, 43.32], [1.83, 17.31, 43.32], [3.73, 19.29, 43.32], [1.83, 19.29, 41.32], [3.73, 17.31, 41.32], [3.73, 17.31, 39.33], [1.83, 17.31, 39.33], [3.73, 19.29, 39.33], [1.83, 19.29, 37.33], [3.73, 17.31, 37.33], [3.73, 17.39, 35.37], [1.83, 17.23, 35.37], [3.73, 19.24, 35.39], [1.83, 19.43, 33.18], [3.73, 17.31, 33.34], [3.73, 17.4, 31.5], [1.83, 17.18, 31.28], [3.73, 19.21, 31.37]], "largest_force_eV_per_A": 0.019}, "run_times": ["structure search with the learned potential PET-MAD and D3 (197 atoms): 507 s on 16 vCPUs (AMD EPYC).", "r²SCAN+rVV10 potentials and edges of a bulk crystal in our DFT code, 2 runs (3 to 5 atoms): 6 to 7 s each on 16 vCPUs (AMD EPYC).", "HSE06 band edges of a bulk crystal in our DFT code, 2 runs (3 to 5 atoms): 5 to 7 s each on 16 vCPUs (AMD EPYC).", "r²SCAN+rVV10 relaxation of a slab in our DFT code, 5 runs (72 to 197 atoms): 88 to 1,878 s each on 16 vCPUs (AMD EPYC, Intel Xeon).", "r²SCAN+rVV10 single point of a slab in our DFT code, 5 runs (72 to 197 atoms): 143 to 691 s each on 16 vCPUs (Intel Xeon)."]}